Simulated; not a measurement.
{"formula": "Ba2Sr3As4", "space_group": "P2_1/c", "property": "orbital make-up of the electronic states", "method": {"name": "r²SCAN+rVV10, with Löwdin's projections of the states", "program": "our DFT code", "known_error": "In our tests on 61 crystals, our DFT code and VASP agreed within 0.05 eV on a centre and 1 point on a share nine times in ten, but another choice of orbitals often changes a share by 10 to 60% of itself, and typically moves a centre by 0.1 eV, or by 0.3 for an early metal's d and 0.7 for a metal's p."}, "notes": ["Our DFT code projects the states on free atoms' orbitals, made orthogonal by Löwdin's method, and our own script averages over energy, so counts and shares are approximate.", "A shell's centre is the mean energy of the middle 80% of its filled states, over all its element's atoms, and its marks are the means around their 10% and 90% points. Its count includes its share of the bonds, so a formally empty shell has one too.", "Energies are from the valence-band top, and states are counted down to −17 eV. A shell may have gaps between its marks, so its centre is a mean and needn't be a level. Weight in a distant band can pull a mark far out, and the centre too.", "The shares of the highest filled and the lowest empty state are means over any states that are degenerate with them. Those within 0.3 eV can differ, since a flatter band nearby can outweigh that state.", "The rest of the states lies in shells that aren't named, such as most elements' outer s, or in no orbital, as between the atoms. Most metals' empty p shells aren't projected on, so their neighbours' counts and shares take in part of that weight.", "The empty d shells of Ba and Sr are projected on for the shares, and not for the counts.", "The d shells of Ba and Sr are wide enough to take in part of the neighbours' states, so their weight in the filled states can be too high.", "These states are calculated without spin–orbit coupling, which would split Ba 5p."], "caution": "The crystal's structure or ground state is in some doubt; see the notes after the results.", "values": {"filled_shells": {"Ba 5p": {"electrons_per_atom": 6.0, "centre_eV": -13.16, "lower_mark_eV": -13.4, "upper_mark_eV": -12.6}, "As 4s": {"electrons_per_atom": 1.8, "centre_eV": -9.34, "lower_mark_eV": -11.3, "upper_mark_eV": -8.6}, "As 4p": {"electrons_per_atom": 4.7, "centre_eV": -1.33, "lower_mark_eV": -2.9, "upper_mark_eV": -0.3}}, "shares_within_0.3_eV_of_the_valence_band_top_percent": {"As 4p": 73, "Sr 4d": 13, "Ba 5d": 9, "the rest": 4}, "shares_within_0.3_eV_of_the_conduction_band_bottom_percent": {"As 4p": 36, "Sr 4d": 31, "Ba 5d": 17, "As 4s": 7, "the rest": 10}, "shares_of_the_highest_filled_state_percent": {"As 4p": 77, "Sr 4d": 13, "Ba 5d": 5, "the rest": 4}, "shares_of_the_lowest_empty_state_percent": {"As 4p": 34, "Sr 4d": 27, "Ba 5d": 16, "As 4s": 9, "the rest": 13}}, "structure": {"cell": {"a": 8.908, "b": 8.353, "c": 8.282, "beta": 114.1}, "sites": [["Ba", "4e", 0.306, 0.1786, 0.4526], ["Sr", "2a", 0, 0, 0], ["Sr", "4e", 0.2853, 0.6515, 0.2877], ["As", "4e", 0.003, 0.1085, 0.6097], ["As", "4e", 0.3956, 0.5352, 0.6784]], "relaxed_in": "r²SCAN+rVV10", "starting_structure": "a guess, made by putting other elements into another crystal's structure, and relaxing or resizing it with learned potentials"}, "ground_state": {"method": "r²SCAN+rVV10", "program": "our DFT code", "energy_above_hull_meV_per_atom": 0, "magnetic_order": "none"}, "notes_on_the_results": {"notes": ["The highest energy at which Ba 5p holds most of the states is −12.86 eV, and the next band begins 1.55 eV above that.", "The remaining notes are on the crystal's structure and ground state.", "At its size, the gap in r²SCAN+rVV10 is typically 20 to 40% too narrow, by our tests, and can be under half the real one."]}, "run_times": {"this_property": ["Our DFT code, r²SCAN+rVV10 single point with density of states, 2 runs (18 atoms, 4×4×4 k-mesh, 392-point k-mesh for the density of states): 73 to 90 s each on 16 vCPUs (AMD EPYC).", "Of these, the runs added for the analysis of the shells (methods run: r²SCAN+rVV10) used 19 vCPU-minutes.", "Of these, the runs added for the analysis of the band edges (methods run: r²SCAN+rVV10) used 24 vCPU-minutes.", "A calculation may also rest on runs that weren't added for it."]}}